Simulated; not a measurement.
{"property": "segregation of a dopant, solute or vacancy to a planar fault", "host": "RuAl", "host_structure": "B2", "fault": "antiphase boundary on (1 1 2), with a shift of 1/2[1 1 -1]", "guest": "Mn on a site of Al", "series": ["Guests on sites of Al at the antiphase boundary on (1 1 2), with a shift of 1/2[1 1 -1] in B2 RuAl"], "definition": "A segregation energy is that of the cell with the guest at a site, less that with it at the reference, 11.6 Å from the fault's middle. A negative one means that the fault binds the guest. As the clean fault relaxed, its two sides moved 0.5 Å sideways from the ideal structure's.", "method": "r²SCAN, with plane waves and PAW, in a fixed periodic cell of 160 sites, in which the faults lie 24 Å apart and the guest 8.4 Å from its images. The learned potential PET-MAD, which knows no charge, relaxed 15 starts, with the guest or its neighbours pushed off each site. r²SCAN relaxed every atom, from each ideal site, keeping each start's symmetry. The plane waves faded out smoothly about a cutoff of 480 eV, with Gaussian smearing of 0.2 eV, and energies are taken to zero width. It was relaxed on 3×3×1 k-points, and its energy is on 9×7×2. The DFT code's search for lower electronic states ran on each final structure, on the coarser mesh, and included magnetic ones. PBEsol and RPBE repeated the main sites as single points on r²SCAN's structures, at 360 and 360 eV. The structures were scaled by 0.998 for PBEsol and 1.013 for RPBE, which brings the pure host to that functional's own volume. There is no spin–orbit coupling, and no vibration or temperature. Neighbours are listed out to 3.15 Å, or to 1.22 times the nearest one's distance if that is more.", "known_errors": "These segregation energies haven't been checked against measurements. Wider or longer cells, or denser k-meshes, moved the energies of ten substitutional solutes in nonmagnetic elemental metals by 0.005 eV (5%) on average, and at most by 0.02. Larger cells weren't tried in compounds. A search with three times the starts and no symmetry changed one of 13 cases drawn at random, none of them an interstitial, by over 0.01 eV. That was Ni in TiN, by 0.06, which can leave its site in several directions. A metal's expansion is an estimate, corrected by the finer mesh's stress and a guessed stiffness, and can differ by 0.05 Å from its relaxed structure's.", "doubts": ["Some of these results are doubtful; see the notes after them."], "segregation_energy_on_the_site_nearest_the_fault's_middle_eV": {"r2SCAN": -0.208, "PBEsol": -0.211, "RPBE": -0.141}, "agreement": "The methods agree on the sign. They span 0.07, or 38% of their mean size.", "sites": [{"height_ang": -0.69, "segregation_energy_eV": {"r2SCAN": -0.208, "PBEsol": -0.211, "RPBE": -0.141}, "r2SCAN": {"without_the_guest": {"neighbours_ang": "1 Ru at 2.486, 2 Ru at 2.511, 1 Ru at 2.580, 1 Ru at 2.591, 2 Al at 2.611, 1 Ru at 2.814, 3 Al at 2.938, 1 Al at 2.968", "bader_charge_e": 1.97}, "neighbours_ang": "2 Ru at 2.531, 1 Ru at 2.541, 1 Ru at 2.547, 1 Ru at 2.574, 2 Al at 2.578, 1 Al at 2.832, 1 Ru at 2.868, 3 Al at 3.003", "move_off_the_site_ang": 0.13, "bader_charge_e": 0.4, "moment_muB": 3.16, "segregation_on_the_coarser_mesh_eV": -0.221}}, {"height_ang": -1.89, "segregation_energy_eV": {"r2SCAN": 0.119, "PBEsol": 0.123, "RPBE": 0.135}, "r2SCAN": {"without_the_guest": {"neighbours_ang": "2 Ru at 2.516, 1 Ru at 2.557, 1 Ru at 2.589, 1 Ru at 2.594, 2 Ru at 2.650, 1 Al at 2.876, 1 Ru at 2.903, 2 Al at 2.937, 1 Al at 2.968, 2 Al at 3.023", "bader_charge_e": 2.05}, "neighbours_ang": "2 Ru at 2.549, 2 Ru at 2.571, 1 Ru at 2.581, 2 Ru at 2.617, 1 Ru at 2.856, 1 Al at 2.862, 2 Al at 2.890, 1 Al at 2.939, 2 Al at 3.063", "move_off_the_site_ang": 0.08, "bader_charge_e": 0.67, "moment_muB": 3.18, "segregation_on_the_coarser_mesh_eV": 0.094}}, {"height_ang": -3.09, "segregation_energy_eV": {"r2SCAN": 0.136}, "r2SCAN": {"without_the_guest": {"neighbours_ang": "1 Ru at 2.551, 2 Ru at 2.568, 1 Ru at 2.580, 1 Ru at 2.589, 1 Ru at 2.643, 2 Ru at 2.648, 1 Al at 2.940, 1 Al at 2.945, 2 Al at 2.952, 2 Al at 3.023", "bader_charge_e": 2.1}, "neighbours_ang": "1 Ru at 2.534, 2 Ru at 2.551, 1 Ru at 2.571, 1 Ru at 2.584, 1 Ru at 2.639, 2 Ru at 2.649, 1 Al at 2.936, 1 Al at 2.944, 2 Al at 2.953, 2 Al at 3.018", "move_off_the_site_ang": 0.01, "bader_charge_e": 0.72, "moment_muB": 3.08, "segregation_on_the_coarser_mesh_eV": 0.102}}, {"height_ang": -10.35, "segregation_energy_eV": {"r2SCAN": -0.008}, "r2SCAN": {"without_the_guest": {"neighbours_ang": "8 Ru at 2.583, 3 Al at 2.982, 3 Al at 2.985", "bader_charge_e": 2.12}, "neighbours_ang": "7 Ru at 2.571, 1 Ru at 2.576, 4 Al at 2.979, 2 Al at 2.983", "move_off_the_site_ang": 0.0, "bader_charge_e": 0.73, "moment_muB": 2.96, "segregation_on_the_coarser_mesh_eV": -0.017}}, {"height_ang": -11.57, "role": "the reference", "stands_at_eV": 0.0, "r2SCAN": {"without_the_guest": {"neighbours_ang": "8 Ru at 2.583, 5 Al at 2.982, 1 Al at 2.985", "bader_charge_e": 2.12}, "neighbours_ang": "7 Ru at 2.571, 1 Ru at 2.575, 4 Al at 2.978, 2 Al at 2.983", "move_off_the_site_ang": 0.0, "bader_charge_e": 0.73, "moment_muB": 2.96}}], "relaxation_volume_at_the_reference_from_the_cell's_pressure_r2SCAN_ang3": -0.2, "clean_fault_r2SCAN": {"energy_mJ_per_m2": 942, "expansion_along_the_normal_ang": 0.1, "volume_for_each_site_ang3": 13.33}, "perfect_crystal_r2SCAN": {"space_group": "Pm-3m (221)", "unstrained_cell_to_which_the_indices_refer": {"a_ang": 2.983, "b_ang": 2.983, "c_ang": 2.983, "alpha": 90.0, "beta": 90.0, "gamma": 90.0}, "bulk_modulus_at_fixed_shape_and_sites_GPa": 220}, "structures_r2SCAN": {"about": "The atoms are those nearest the guest, in Å from it, with z along the fault's normal.", "cell_ang": [[8.438, 0.0, 0.0], [0.0, 10.334, 0.0], [0.0, -1.344, 24.459]], "at_a_height_of_-0.69_ang": ["Mn 0.000 0.000 0.000", "Ru 2.093 -0.881 -1.119", "Ru -2.093 -0.881 -1.119", "Ru 0.000 0.900 -2.376", "Ru 0.000 -2.547 -0.025", "Ru 0.000 2.574 0.030", "Al 2.091 0.568 1.398", "Al -2.091 0.568 1.398", "Al 0.000 -1.112 2.604", "Ru 0.000 1.484 2.454", "Al 2.112 1.707 -1.283", "Al -2.112 1.707 -1.283", "Al 0.000 -1.663 -2.501", "Ru 2.100 -2.014 1.270", "Ru -2.100 -2.014 1.270", "Ru 2.108 3.121 1.305", "Ru -2.108 3.121 1.305", "Al 4.219 0.036 -0.085", "Al 2.111 0.066 -3.661", "Al -2.111 0.066 -3.661", "Al 2.117 -3.463 -1.308", "Al -2.117 -3.463 -1.308", "Ru 2.109 -0.329 3.730", "Ru -2.109 -0.329 3.730", "Al 0.000 3.508 -2.485", "Ru 0.000 -3.694 2.393"], "at_the_reference": ["Mn 0.000 0.000 0.000", "Ru 0.000 2.569 0.000", "Ru 0.000 -2.570 0.001", "Ru -2.100 0.858 1.212", "Ru -2.100 -0.856 -1.214", "Ru 2.100 0.858 1.212", "Ru 2.100 -0.856 -1.214", "Ru 0.000 -0.858 2.426", "Ru 0.000 0.859 -2.428", "Al 0.000 -1.719 -2.430", "Al 0.000 1.719 2.431", "Al -2.110 -1.720 1.214", "Al 2.110 -1.720 1.214", "Al -2.110 1.722 -1.217", "Al 2.110 1.722 -1.217", "Al -2.111 0.003 3.651", "Al 2.111 0.003 3.651", "Al 0.000 3.446 -2.433", "Al 0.000 -3.446 2.435", "Al -2.110 -3.444 -1.218", "Al 4.219 -0.002 -0.001", "Al 2.110 -3.444 -1.218", "Al -2.110 3.447 1.214", "Al 2.110 3.447 1.214", "Al -2.111 0.002 -3.655", "Al 2.111 0.002 -3.655"]}, "notes_on_the_results": {"doubts": ["In PBEsol the largest moments at the main sites are 2.42, 2.31 and 2.51 μB, unlike r²SCAN's, so its energies are of another magnetic state."]}, "run_times": ["r²SCAN relaxation of the perfect crystal, in the DFT code (2 atoms): 15 s on 8 vCPUs (AMD EPYC).", "a search of a boundary's structures on the learned potential PET-MAD (40 atoms): 31 s on 16 vCPUs (Intel Xeon).", "r²SCAN relaxation of a fault, with single points of it and of the perfect crystal, in the DFT code (40 atoms): 887 s on 16 vCPUs (AMD EPYC).", "a search of a guest's sites and forms on the learned potential PET-MAD (160 atoms): 72 s on 16 vCPUs (AMD EPYC).", "r²SCAN runs of the wide cell without a guest, in the DFT code, 2 runs (160 atoms): 278 to 291 s each on 16 vCPUs (AMD EPYC).", "r²SCAN relaxation and single point of a guest at one site, in the DFT code, 3 runs (160 atoms): 1,144 to 1,725 s each on 32 vCPUs (AMD EPYC 9755).", "r²SCAN relaxation and single point of a guest at one site, in the DFT code, 2 runs (160 atoms): 57 to 60 s each on one H100.", "PBEsol search for the perfect crystal's volume, in the DFT code (2 atoms): 6 s on 8 vCPUs (AMD EPYC).", "PBEsol single points on r²SCAN's structures, in the DFT code, 3 runs (160 atoms): 27 to 31 s each on one H100.", "RPBE search for the perfect crystal's volume, in the DFT code (2 atoms): 9 s on 8 vCPUs (AMD EPYC).", "RPBE single points on r²SCAN's structures, in the DFT code, 3 runs (160 atoms): 27 to 31 s each on one H100."]}